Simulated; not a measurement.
{"reaction": "WBr5 + H → WBr4 + HBr", "what": "Abstraction in the gas: H takes Br from W.", "about": "One reaction of two uncharged molecules in the gas. The first is a precursor for atomic layer or chemical vapour deposition, a fragment of one or the product of its earlier exchanges, and the other a co-reactant, etchant, by-product or radical that it may meet. Such reactions run where doses overlap, and are only analogues of those on a surface. The reaction was listed by rule, so the same pair may react faster in another way, and its molecules may never have been made. Each is taken as a monomer, though some, such as BH3 and many of Al's, dimerise. Formulas show which atoms are joined, and no multiple bonds.", "method": {"program": "PySCF 2.15.1, in Gaussian basis sets with density fitting. Elements beyond Kr have scalar-relativistic core potentials, and lighter ones no relativity.", "search": "The learned potential OrbMol-v2 searched each molecule's shapes, conformers and spins. It sought the path from random guesses with the bonds half made, and by drawing the free molecules together, and followed each saddle down on both sides. Isomers of one complex are taken to interconvert freely.", "structures": "The lowest few forms of each molecule and the lowest path's saddles were relaxed in ωB97X-D3(BJ), in def2-TZVP with def2-SVP on C and H. So were that path's intermediates, and the reactants' complex and the deepest one where the potential binds them by over 34 kJ/mol, in one whole spin. That functional also gave the harmonic vibrations (by finite differences), the dipoles, the Mayer bond orders and the Hirshfeld charges, whose free atoms are spherical, spin-restricted Hartree–Fock ones.", "energies": "Single points on those structures in def2-TZVPD, with no counterpoise correction. ωB97M-V is the main method, and each molecule has the spin that is lowest in it. Open shells are unrestricted, and so is a singlet saddle, pair's complex or molecule with a partly filled d shell, where ωB97X-D3(BJ) finds that lower. Those states were tested for stability only in that functional, from which the others start. The d⁰ molecules of Cr, Ru and Os were tested too, unless a doubt says otherwise, but are taken as open shells only where all four functionals prefer that by 8 kJ/mol or more, since exact exchange favours it. Other singlet molecules are restricted and untested. r²SCAN has no exact exchange, and usually puts barriers too low. Spin–orbit coupling is left out, but for the levels of free O, OH and halogen atoms, which are from separate first-order PBE0 runs in our DFT code.", "CCSD(T)": "On restricted Hartree–Fock orbitals with a frozen core, in def2-TZVPP, plus MP2's change on going to def2-QZVPP. It isn't extrapolated to a complete basis. Transition metals' outer s and p shells, and the d shells of Ga to Br and In to I, are correlated in these valence bases with no counterpoise correction, which overbinds their saddles and complexes (by up to 26 kJ/mol, or 39%, in a few tests in MP2).", "thermal_terms": "Ideal gases at 1 bar, of rigid rotors with unscaled harmonic vibrations, each in one conformer. The entropy of modes under about 100 cm⁻¹ is damped by Grimme's formula. All the methods share these terms.", "rates": "Transition-state theory from the free reactants over each saddle, with Eckart's tunnelling. That is in series with their meeting, as hard spheres 5 Å across, and with the products' parting, by detailed balance with such a meeting (or for a single product, with its falling apart at kT/h). They're forward rates, in the limit of high pressure, with any complex in a steady state. An error of 10 kJ/mol changes one eightfold at 300 °C. The shared entropies' error can be tenfold too, and isn't in the spread."}, "known_errors": ["Against measurements on small molecules, ωB97M-V missed three of our five marks. Its reaction enthalpies are off by 7 kJ/mol on average (8%) in 27 cases with no transition metal, which passed, and by 20 (24%) in 14 with one, which missed. Its 16 rates of abstraction are off threefold on average, which passed. Its 12 other rates are off twentyfold, and their changes between like cases by 106%, which missed. The worst are its only two of transition metals: Ti(NMe2)4 with NH3 is ten million times too slow, for no known reason, and Fe(CO)4 with H2, which changes spin, 20,000 times too fast. Its 20 activation energies are off by 7 kJ/mol (42%), which missed. In that order CCSD(T), which lacks that Ti case, is off by 6%, 16%, elevenfold, eightfold and 21%. Four more cases have no calculated rate. Nearly all the rates are of silanes and germanes, and none is of Mo, W, Ru, Rh or Ir, nor of an exchange between centres, a silylation, an addition to an oxo or a transfer of O.", "In 47 random cases with a rate, most of them small, a separate search from other random starts gave one over ten times higher in 1 (2%), by 300,000 times, and over ten times lower in 2.", "DFT refines only the potential's lowest saddle for a stage, unless that fails. "], "molecules": {"WBr5": {"spin": "doublet", "reacting_bonds": ["W–Br 2.39 Å, order 1.20"], "charges_e": ["W +0.39"], "dipole_D": 1.19, "symmetry_number": 2}, "H": {"spin": "doublet", "dipole_D": 0.0, "symmetry_number": 1}, "WBr4": {"spin": "triplet", "other_spins_over_it_kJ_mol": {"singlet, as one determinant that mixes spins (⟨S²⟩ is 1.00 in ωB97M-V), so the pure spin's gap can be twice this": {"ωB97M-V": 30.9, "PW6B95-D3(BJ)": 29.7, "PBE0-D3(BJ)": 32.6, "r²SCAN-D4": 38.9}}, "charges_e": ["W +0.36"], "dipole_D": 0.01, "symmetry_number": 12}, "HBr": {"spin": "singlet", "reacting_bonds": ["H–Br 1.42 Å, order 0.99"], "dipole_D": 0.95, "symmetry_number": 1}}, "reaction_enthalpy_at_298_K_kJ_mol": {"ωB97M-V": -198.2, "PW6B95-D3(BJ)": -174.4, "PBE0-D3(BJ)": -173.0, "r²SCAN-D4": -170.1, "CCSD(T)": -178.4, "range": "28.1 kJ/mol, 16% of their mean size", "signs": "agree"}, "of_which_zero_point_kJ_mol": 12.9, "reaction_entropy_at_298_K_J_mol_K": 35.3, "ωB97M-V_reaction_free_energy_at_1_bar_kJ_mol": {"100 °C": -211.0, "200 °C": -213.7, "300 °C": -216.1, "400 °C": -218.1}, "paths": [{"whole_spin": "triplet", "tries": 80, "path": "The lowest found. A lower one may exist.", "stages": [{"no_barrier": "On the potential the free reactants can fall together into the products' complex with no barrier. ωB97X-D3(BJ) single points at 19 places on that approach, from +8 to -209 kJ/mol over those molecules in their lowest spins, show none over 4 kJ/mol, though one between two of them wouldn't show, and that functional and basis tend to bind more than ωB97M-V does."}]}], "rates": {"no_saddle": "The methods enter only by the reaction's free energy, so their agreement says nothing of the rate's error.", "°C": [100, 200, 300, 400], "log10_rate_constant_cm3_per_molecule_and_s": {"hard spheres": [-8.7, -8.6, -8.6, -8.5]}, "ωB97M-V_log10_chance_per_collision": [0.0, 0.0, 0.0, 0.0], "ωB97M-V_limited_at_300_°C_by": "the reactants' meeting, so this is only a ceiling, and the need to line up can make the real rate far lower"}, "doubts": ["An open 5d shell has strong spin–orbit coupling, which is left out, and can move these energies by tens of kJ/mol."], "run_times": ["search over shapes, conformers and spins, with the learned potential OrbMol-v2, 3 runs (2 to 6 atoms): 14 to 18 s each on 4 vCPUs (AMD EPYC).", "ωB97X-D3(BJ) relaxations and vibrations, and single points in four functionals, in PySCF, 2 runs (5 to 6 atoms): 4,438 to 6,955 s each on 16 vCPUs (AMD EPYC).", "ωB97X-D3(BJ) relaxations and vibrations, and single points in four functionals, in PySCF, 2 runs (1 to 2 atoms): 3 to 10 s each on 4 vCPUs (AMD EPYC).", "search for a reaction's path, with the learned potential OrbMol-v2 (7 atoms): 112 s on 16 vCPUs (AMD EPYC).", "ωB97X-D3(BJ) single points along a path, in PySCF (7 atoms): 2,549 s on 8 vCPUs (AMD EPYC).", "CCSD(T) in a triple-zeta basis, and MP2 in that and a quadruple-zeta one, in PySCF, 2 runs (5 to 6 atoms): 3,268 to 10,660 s each on 32 vCPUs (Intel Xeon).", "CCSD(T) in a triple-zeta basis, and MP2 in that and a quadruple-zeta one, in PySCF, 2 runs (1 to 2 atoms): 2 to 6 s each on 4 vCPUs (AMD EPYC)."]}